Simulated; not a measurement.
{"formula": "Cs2PdH4F10", "space_group": "P2_1/c", "property": "orbital make-up of the electronic states", "method": {"name": "r²SCAN, with Löwdin's projections of the states", "program": "our DFT code", "known_error": "In our tests on 61 crystals, our DFT code and VASP agreed within 0.05 eV on a centre and 1 point on a share nine times in ten, but another choice of orbitals often changes a share by 10 to 60% of itself, and typically moves a centre by 0.1 eV, or by 0.3 for an early metal's d and 0.7 for a metal's p."}, "notes": ["Our DFT code projects the states on free atoms' orbitals, made orthogonal by Löwdin's method, and our own script averages over energy, so counts and shares are approximate.", "A shell's centre is the mean energy of the middle 80% of its filled states, over all its element's atoms, and its marks are the means around their 10% and 90% points. Its count includes its share of the bonds, so a formally empty shell has one too.", "What a shell has below the lowest energy that is counted, as in the 2s bands of N, O and F, is left out, so its count can be short.", "Energies are from the valence-band top, and states are counted down to −12 eV, or −17 for Cs 5p. A shell may have gaps between its marks, so its centre is a mean and needn't be a level. Weight in a distant band can pull a mark far out, and the centre too.", "The shares of the highest filled and the lowest empty state are means over any states that are degenerate with them. Those within 0.3 eV can differ, since a flatter band nearby can outweigh that state.", "The rest of the states lies in shells that aren't named, such as most elements' outer s, or in no orbital, as between the atoms. Most metals' empty p shells aren't projected on, so their neighbours' counts and shares take in part of that weight.", "The empty d shell of Cs isn't projected on, so the other atoms' shares take in part of that weight.", "These states are calculated without spin–orbit coupling, which would split Cs 5p.", "The remaining notes are on the crystal's structure and ground state.", "In our tests on compounds of Rh, Ir, Pd, Pt or Au with oxygen or a halogen, the gap in r²SCAN was typically 30 to 50% narrower than HSE06's, which may itself be too wide."], "values": {"filled_shells": {"Cs 5p": {"electrons_per_atom": 6.0, "centre_eV": -4.35, "lower_mark_eV": -4.9, "upper_mark_eV": -3.1}, "Pd 4d": {"electrons_per_atom": 7.5, "centre_eV": -3.12, "lower_mark_eV": -5.6, "upper_mark_eV": 0.0}, "H 1s": {"electrons_per_atom": 0.3, "centre_eV": -5.98, "lower_mark_eV": -6.3, "upper_mark_eV": -4.5}, "F 2p": {"electrons_per_atom": 5.6, "centre_eV": -2.5, "lower_mark_eV": -5.5, "upper_mark_eV": -1.1}}, "shares_within_0.3_eV_of_the_valence_band_top_percent": {"F 2p": 54, "Pd 4d": 42, "the rest": 3}, "shares_within_0.3_eV_of_the_conduction_band_bottom_percent": {"Pd 4d": 51, "F 2p": 44, "the rest": 5}, "shares_of_the_highest_filled_state_percent": {"F 2p": 57, "Pd 4d": 40, "the rest": 3}, "shares_of_the_lowest_empty_state_percent": {"Pd 4d": 52, "F 2p": 42, "H 1s": 1, "the rest": 5}}, "structure": {"cell": {"a": 7.813, "b": 6.959, "c": 10.296, "beta": 115.42}, "sites": [["Cs", "4e", 0.3645, 0.2177, 0.834], ["Pd", "2a", 0, 0, 0], ["H", "4e", 0.1822, 0.6036, 0.0046], ["H", "4e", 0.2254, 0.6996, 0.7686], ["F", "4e", 0.0131, 0.7379, 0.9468], ["F", "4e", 0.0455, 0.5809, 0.6907], ["F", "4e", 0.2679, 0.0239, 0.0642], ["F", "4e", 0.2866, 0.5155, 0.037], ["F", "4e", 0.3428, 0.7327, 0.3172]], "relaxed_in": "r²SCAN", "starting_structure": "a guess, made by putting other elements into another crystal's structure, and relaxing or resizing it with learned potentials"}, "ground_state": {"method": "r²SCAN", "program": "our DFT code", "energy_above_hull_meV_per_atom": 0, "magnetic_order": "none"}, "notes_on_the_results": {"notes": ["The highest energy at which Cs 5p holds most of the states is −4.26 eV, with no empty range between that and the next filled states."]}, "run_times": {"this_property": ["Our DFT code, r²SCAN single point with density of states (34 atoms, 48 k-points, 384-point k-mesh for the density of states): 84 s on 16 vCPUs (Intel Xeon)."]}}